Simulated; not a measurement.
{"material": "I-42d SiO₂(110) on Fddd InOF(011)", "family": "junctions of semiconductors and insulators", "design": {"substrate": "InOF", "film": "SiO2 I-42d", "fit": 1}, "method": "One abrupt interface between two stoichiometric slabs in vacuum, at 0 K, with the film strained to the substrate. Indices are on the axes of each space group's standard setting. Each crystal was relaxed beforehand in r²SCAN+rVV10 in VASP. The learned potential PET-MAD ranked its faces and endings, and with D3 chose the arrangement, and but for magnetic metals and some other magnets set the film's thinning and inner displacements and each slab's far face, which DFT holds as they are. r²SCAN+rVV10 in our DFT code (PAW, 480 eV, dipole correction) relaxed up to 6 Å on each side of the interface, and the same atoms of each slab alone, for up to three pairs of endings. The values are those of the pair with the highest work of separation less the cost of its two cuts, which is the potential's less what the bare slabs gain in DFT. That pair's bare film is then compared, by its shape, with a table, made once beforehand, of the substrates that this library's calculations relaxed for the same cut of its face. Here the most like of them lies clearly above the lowest in a cell that tiles this one, of those with no more paired anions. So the film is also started from that lowest slab, strained to fit, and relaxed and run in the same way as the search's. It ends 0.94 J/m² lower, so the work of separation, the film's bare levels and the dipole are that film's. The field that carries the film's band edges to the interface in the joined cell is still fitted with the search's own film. Band edges are those of the unstrained bulk crystals in HSE06, plus any spin–orbit shift, lined up by the atoms' potentials in each slab's middle, and followed to the interface along any field there. The spin–orbit shifts of InOF are from r²SCAN in VASP.", "check_against_measurements": {"summary": "The valence offsets were compared with published measurements on 103 pairs, whatever face was measured, and the conduction offsets on 40, many of them derived from measured gaps. They were 0.91 and 0.93 eV off (root mean square). Half of the valence offsets were within 0.38 eV, but 19 missed by over 1 eV, and the worst by 3.9 eV. Sorted afterwards, those with a face that is said to be made neutral by a partly filled plane, or with a warning of a field, did no better than predicting no change, and those with a gap of over 6 eV were about 1.2 eV off. The work and the dipole are unchecked. About a fifth of the library was added after this comparison: most of its magnets, ordered alloys and semimetals, every crystal of over 24 atoms, and those with Pr, Nd or a noble gas.", "properties": {"valence offset": {"bar": "missed, with a mean error in a change of 0.92 eV, against a bar of 0.35 and 1.76 for predicting no change", "least_change_taken_as_resolved": "0.95 eV"}, "conduction offset": {"bar": "missed, with a mean error in a change of 0.70 eV, against a bar of 0.35 and 1.42 for predicting no change", "least_change_taken_as_resolved": "0.95 eV"}}}, "known_limit": "Our DFT code often warns that a k-mesh, which is shifted off Γ, lacks the crystal's symmetry. For 107 bulk crystals with that warning, the HSE06 gaps were within 0.1 eV of VASP's. Its effect on the slabs is untested.", "warnings": ["Nothing tests how far the two crystals would react in time, or whether this interface could be grown. Other faces, endings or oxygen contents can give very different values."], "caution": "Some of these results are doubtful; see the notes after them.", "substrate": {"formula": "InOF", "space_group": "Fddd", "lattice_lengths_A": [7.045, 8.39, 10.218], "face": "(011)", "cells_in_the_ending": 1, "outer_planes_before_relaxing": "F, O₂ at 0.9 Å, In₂ at 1.3 Å, F₂ at 1.6 Å (the cut goes through a plane of F₂, and leaves it partly filled, with F)", "on_the_relaxed_bare_face": "each element's outermost atom lies at a depth of 0.0 Å for F, 0.7 Å for O and 1.1 Å for In", "hse06_gap_eV": 3.14, "r2scan_rvv10_gap_without_spin_orbit_coupling_eV": 2.12, "spin_orbit_coupling_included": true, "bare_ionisation_energy_eV": 7.96, "bare_electron_affinity_eV": 4.82}, "film": {"formula": "SiO2", "space_group": "I-42d", "lattice_lengths_A": [4.886, 4.886, 7.298], "face": "(110)", "cells_in_the_ending": 1, "outer_planes_before_relaxing": "O, Si at 0.5 Å, O at 1.0 Å, O at 1.7 Å", "on_the_relaxed_bare_face": "each element's outermost atom lies at a depth of 0.0 Å for O and 1.2 Å for Si", "note": "The lattice lengths are the unstrained crystal's, and the bare levels the strained film's.", "hse06_gap_eV": 7.83, "r2scan_rvv10_gap_without_spin_orbit_coupling_eV": 6.53, "spin_orbit_coupling_included": false, "bare_ionisation_energy_eV": 9.65, "bare_electron_affinity_eV": 1.82}, "fit": "2 cells of SiO₂(110) on 1 of InOF(011), with [1-10] along [01-1], in 46.6 Å² and 138 atoms; the film is strained by −3.5% and −4.3% in the plane and +1.4% along its normal", "values": {"valence_offset_eV": -0.79, "conduction_offset_eV": 3.89, "work_of_separation_J_per_m2": 1.1, "shortest_distance_across_A": 1.64, "interface_dipole_eV": 0.9, "alignment": "straddling (type I), with the lower conduction edge in InOF and the higher valence edge in InOF"}, "standard_errors": {}, "definitions": {"valence_offset_eV": "The film's valence edge less the substrate's.", "conduction_offset_eV": "The film's conduction edge less the substrate's.", "work_of_separation_J_per_m2": "The energy to part the interface into two relaxed slabs, with the film still strained.", "shortest_distance_across_A": "The shortest distance between an atom of the substrate and one of the film.", "interface_dipole_eV": "How far joining raises the film's levels against the substrate's, from where a common vacuum level puts them."}, "search": ["the learned potential PET-MAD, with D3's dispersion, relaxed 32 placings, and has a work of separation of 1.92 J/m² for this one, against its own bare slabs", "InOF ends, before relaxing and in one cell of its face, in F, O₂ at 0.9 Å, In₂ at 1.3 Å, F₂ at 1.6 Å (the cut goes through a plane of F₂, and leaves it partly filled, with F)", "SiO₂ ends, before relaxing and in one cell of its face, in O, Si at 0.5 Å, O at 1.0 Å, O at 1.7 Å"], "other_endings": [], "bonding": "shortest distance across 1.64 Å (Si–F, the film's atom first); contacts within 1.17 times their covalent radii and 0.7 Å of both atoms' shortest: Si–F 2.1 per nm² at 1.64 Å, Si–O 2.1 per nm² at 1.66 Å, O–In 6.4 per nm² at 2.01–2.33 Å", "structure": {"cell_A": [[6.611, 0.0, 0.0], [0.0, 7.045, 0.0], [0.0, 0.0, 51.84]], "symbols": "F O O In In F F In In O O F F O O In In F F In In O O F F O O In In F F In In O O F F O O In In F F In In O O F F O O In In F F In In O O F F O O In In F F In In O O F O Si O O Si O O Si O O Si O O Si O O Si O O Si O O Si O O Si O O Si O O Si O O Si O O Si O O Si O O Si O O Si O O Si O O Si O O Si O O Si O O Si O O Si O", "substrate_atoms": 72, "positions_from_the_learned_potential_A": [[4.37, 3.37, 6.68], [3.79, 6.98, 7.34], [0.45, 5.31, 7.38], [1.72, 6.91, 7.85], [4.93, 5.23, 7.77], [2.93, 4.7, 8.45], [6.5, 1.1, 7.62], [4.47, 1.78, 8.21], [1.11, 3.58, 8.43], [2.28, 1.84, 8.62], [5.63, 3.49, 8.89], [1.62, 6.46, 9.89], [5.24, 6.24, 9.64], [1.2, 3.53, 10.59], [4.4, 1.73, 10.49], [5.63, 3.46, 11.02], [2.31, 1.73, 10.95], [0.32, 1.06, 11.32], [3.77, 4.47, 11.31], [1.82, 5.26, 11.67], [5.09, 7.03, 11.6], [6.26, 5.28, 12.05], [2.96, 0.0, 12.05], [5.69, 2.64, 12.94], [2.38, 2.64, 12.94], [5.12, 7.04, 13.82], [1.81, 5.28, 13.82], [2.97, 7.04, 14.23], [6.28, 5.28, 14.23], [4.36, 4.4, 14.56], [1.05, 0.88, 14.56], [5.75, 1.76, 14.88], [2.44, 3.52, 14.88], [3.6, 1.76, 15.29], [0.3, 3.52, 15.29], [3.03, 6.16, 16.18], [6.33, 6.16, 16.18], [2.46, 3.52, 17.07], [5.76, 1.76, 17.07], [0.31, 3.52, 17.48], [3.62, 1.76, 17.48], [1.7, 0.88, 17.8], [5.0, 4.4, 17.8], [3.08, 5.28, 18.12], [6.39, 7.04, 18.12], [0.94, 5.28, 18.53], [4.24, 0.0, 18.53], [0.37, 2.64, 19.42], [3.67, 2.64, 19.42], [6.4, 7.04, 20.28], [3.09, 5.3, 20.34], [4.27, 7.01, 20.75], [0.93, 5.28, 20.73], [5.62, 4.37, 21.02], [2.38, 0.89, 21.16], [0.43, 1.76, 21.3], [3.7, 3.48, 21.37], [4.91, 1.74, 21.8], [1.55, 3.54, 21.77], [4.54, 6.08, 22.73], [0.87, 6.18, 22.66], [3.65, 3.41, 23.56], [0.5, 1.73, 23.41], [1.47, 3.57, 23.96], [5.08, 1.88, 23.99], [3.47, 0.6, 24.41], [6.0, 3.96, 24.5], [4.15, 5.22, 24.61], [1.36, 0.18, 24.56], [2.07, 5.32, 24.85], [6.04, 0.26, 25.38], [4.11, 3.01, 26.15], [0.48, 1.9, 45.16], [5.98, 2.35, 44.23], [4.54, 1.71, 43.96], [6.11, 3.49, 43.09], [0.77, 4.39, 42.66], [5.34, 7.02, 42.2], [3.69, 1.74, 41.37], [2.43, 2.63, 40.9], [1.17, 1.73, 40.46], [6.13, 7.02, 39.6], [0.78, 0.87, 39.15], [5.34, 3.49, 38.7], [0.38, 1.73, 37.85], [5.73, 2.63, 37.4], [4.48, 1.73, 36.95], [6.13, 3.49, 36.1], [0.78, 4.39, 35.65], [5.34, 7.01, 35.2], [3.69, 1.73, 34.35], [2.43, 2.63, 33.9], [1.17, 1.73, 33.45], [6.13, 7.02, 32.6], [0.78, 0.87, 32.15], [5.43, 3.59, 31.76], [0.42, 1.79, 30.86], [6.17, 3.09, 30.4], [5.04, 2.75, 29.3], [0.47, 4.24, 29.7], [1.2, 4.98, 28.44], [5.59, 0.61, 27.99], [3.1, 1.51, 27.89], [2.69, 2.68, 26.88], [1.71, 2.21, 25.71], [3.78, 5.43, 45.16], [2.68, 5.87, 44.23], [1.23, 5.23, 43.96], [2.81, 7.01, 43.09], [4.08, 0.87, 42.66], [2.04, 3.5, 42.2], [0.38, 5.26, 41.37], [5.73, 6.15, 40.9], [4.47, 5.25, 40.46], [2.82, 3.49, 39.6], [4.08, 4.39, 39.15], [2.03, 7.01, 38.7], [3.69, 5.25, 37.85], [2.43, 6.15, 37.4], [1.17, 5.25, 36.95], [2.82, 7.02, 36.1], [4.08, 0.87, 35.65], [2.03, 3.49, 35.2], [0.38, 5.25, 34.35], [5.73, 6.15, 33.9], [4.48, 5.25, 33.45], [2.82, 3.49, 32.6], [4.08, 4.39, 32.15], [1.99, 6.96, 31.72], [3.64, 5.17, 30.83], [2.85, 6.5, 30.44], [1.98, 6.23, 29.12], [3.97, 0.56, 30.14], [4.42, 1.34, 28.81], [2.21, 3.93, 27.74], [0.26, 5.56, 27.28], [5.68, 6.55, 26.81], [4.34, 5.76, 26.55]], "relaxed_positions_A": [[4.37, 3.37, 6.68], [3.79, 6.98, 7.34], [0.45, 5.31, 7.38], [1.72, 6.91, 7.85], [4.93, 5.23, 7.77], [2.93, 4.7, 8.45], [6.5, 1.1, 7.62], [4.47, 1.78, 8.21], [1.11, 3.58, 8.43], [2.28, 1.84, 8.62], [5.63, 3.49, 8.89], [1.62, 6.46, 9.89], [5.24, 6.24, 9.64], [1.2, 3.53, 10.59], [4.4, 1.73, 10.49], [5.63, 3.46, 11.02], [2.31, 1.73, 10.95], [0.32, 1.06, 11.32], [3.77, 4.47, 11.31], [1.82, 5.26, 11.67], [5.09, 7.03, 11.6], [6.26, 5.28, 12.05], [2.96, 0.0, 12.05], [5.69, 2.64, 12.94], [2.38, 2.64, 12.94], [5.12, 7.04, 13.82], [1.81, 5.28, 13.82], [2.97, 7.04, 14.23], [6.28, 5.28, 14.23], [4.36, 4.4, 14.56], [1.05, 0.88, 14.56], [5.75, 1.76, 14.88], [2.44, 3.52, 14.88], [3.6, 1.76, 15.29], [0.3, 3.52, 15.29], [3.03, 6.16, 16.18], [6.33, 6.16, 16.18], [2.46, 3.52, 17.07], [5.76, 1.76, 17.07], [0.31, 3.52, 17.48], [3.62, 1.76, 17.48], [1.7, 0.88, 17.8], [5.0, 4.4, 17.8], [3.08, 5.28, 18.12], [6.39, 7.04, 18.12], [0.94, 5.28, 18.53], [4.24, 0.0, 18.53], [0.37, 2.64, 19.42], [3.67, 2.64, 19.42], [6.4, 7.05, 20.28], [3.09, 5.3, 20.34], [4.28, 7.02, 20.75], [0.93, 5.3, 20.73], [5.62, 4.36, 20.97], [2.37, 0.89, 21.11], [0.42, 1.76, 21.31], [3.7, 3.49, 21.37], [4.9, 1.75, 21.81], [1.55, 3.55, 21.76], [4.56, 6.06, 22.69], [0.87, 6.22, 22.65], [3.65, 3.43, 23.54], [0.49, 1.74, 23.43], [1.48, 3.58, 23.96], [5.06, 1.9, 24.01], [3.46, 0.59, 24.36], [6.02, 4.0, 24.46], [4.15, 5.25, 24.59], [1.34, 0.19, 24.59], [2.07, 5.34, 24.84], [6.02, 0.28, 25.42], [4.13, 3.01, 26.12], [0.47, 1.91, 45.1], [5.98, 2.36, 44.18], [4.53, 1.72, 43.91], [6.11, 3.5, 43.04], [0.77, 4.4, 42.61], [5.34, 7.03, 42.15], [3.68, 1.74, 41.31], [2.42, 2.64, 40.85], [1.16, 1.74, 40.41], [6.12, 7.03, 39.55], [0.77, 0.88, 39.1], [5.33, 3.5, 38.65], [0.38, 1.74, 37.8], [5.73, 2.64, 37.35], [4.47, 1.74, 36.9], [6.12, 3.5, 36.05], [0.77, 4.4, 35.6], [5.33, 7.02, 35.15], [3.68, 1.74, 34.3], [2.42, 2.64, 33.85], [1.17, 1.74, 33.4], [6.12, 7.03, 32.55], [0.77, 0.88, 32.1], [5.42, 3.58, 31.69], [0.43, 1.81, 30.81], [6.18, 3.11, 30.35], [5.08, 2.75, 29.21], [0.49, 4.25, 29.67], [1.24, 4.97, 28.42], [5.57, 0.5, 28.07], [3.15, 1.49, 27.84], [2.7, 2.67, 26.86], [1.72, 2.21, 25.69], [3.78, 5.44, 45.1], [2.67, 5.88, 44.18], [1.23, 5.24, 43.91], [2.8, 7.02, 43.04], [4.07, 0.87, 42.61], [2.03, 3.51, 42.15], [0.37, 5.27, 41.31], [5.73, 6.16, 40.85], [4.47, 5.26, 40.41], [2.82, 3.5, 39.55], [4.08, 4.4, 39.1], [2.03, 7.02, 38.65], [3.68, 5.26, 37.8], [2.42, 6.16, 37.35], [1.17, 5.26, 36.9], [2.82, 7.03, 36.05], [4.08, 0.88, 35.6], [2.03, 3.5, 35.15], [0.38, 5.26, 34.3], [5.73, 6.16, 33.85], [4.47, 5.26, 33.4], [2.82, 3.5, 32.55], [4.08, 4.4, 32.1], [1.96, 6.92, 31.68], [3.66, 5.19, 30.77], [2.85, 6.52, 30.41], [2.01, 6.23, 29.07], [3.92, 0.65, 30.16], [4.43, 1.34, 28.81], [2.25, 3.92, 27.73], [0.3, 5.52, 27.23], [5.68, 6.51, 26.83], [4.35, 5.7, 26.54]], "largest_force_eV_per_A": 0.056}, "notes_on_the_results": {"warnings": ["InOF's bare levels, and so the dipole, are those of its partly filled plane, and may be far from a real surface's. So may the line-up, where the crystals hardly bond.", "The joined cell has rearranged, moving an atom of O in SiO₂ by 1.7 Å, and another search could end elsewhere.", "Alone, the slab of SiO₂ has rearranged, moving an atom of O by 2.6 Å. Its bare levels are that slab's, and the work is measured against it.", "The joined cell is the search's own, and wasn't started again from the lower bare film, so it may not be the lowest. A lower one would have a higher work, and could have another line-up and dipole.", "The comparison with measurements had each search's own bare slabs and joined cell, so it doesn't test a work that is found this way."]}, "run_times": ["structure search with the learned potential PET-MAD and D3 (138 atoms): 348 s on 16 vCPUs (Intel Xeon).", "r²SCAN+rVV10 potentials and edges of a bulk crystal in our DFT code, 2 runs (6 to 12 atoms): 6 to 18 s each on 16 vCPUs (AMD EPYC).", "HSE06 band edges of a bulk crystal in our DFT code, 2 runs (6 to 12 atoms): 8 to 10 s each on 16 vCPUs (AMD EPYC).", "r²SCAN+rVV10 relaxation of a slab in our DFT code, 3 runs (66 to 138 atoms): 116 to 325 s each on 16 vCPUs (Intel Xeon).", "r²SCAN+rVV10 single point of a slab in our DFT code, 3 runs (66 to 138 atoms): 80 to 140 s each on 16 vCPUs (Intel Xeon).", "r²SCAN+rVV10 relaxation of the film that starts from the table's slab in our DFT code (66 atoms): 91 s on 16 vCPUs (Intel Xeon).", "r²SCAN+rVV10 single point of the film that starts from the table's slab in our DFT code (66 atoms): 57 s on 16 vCPUs (Intel Xeon).", "HSE06 band edges of InOF, at listed points and over the zone, in our DFT code (12 atoms): 18 s on 16 vCPUs (Intel Xeon).", "HSE06 band edges of SiO₂, at listed points and over the zone, in our DFT code (6 atoms): 9 s on 16 vCPUs (AMD EPYC)."]}